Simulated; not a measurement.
{"formula": "IrAt3", "space_group": "C2/m", "property": "Bader charges", "method": {"name": "r²SCAN+rVV10, with Bader's analysis of the density", "program": "our DFT code", "known_error": "In our tests on over 100 crystals, our DFT code's and VASP's mean charges of an element differed by 0.01 e in the median, and by about 0.3 e at most, in perchlorates, where our DFT code's match a calculation with all the electrons."}, "notes": ["A Bader charge is not an oxidation state: in a salt it's usually smaller, and in an alloy it also counts how the atoms share the space.", "Our own script averages the atoms' charges, and gives any maximum of the density on a bond between two like atoms of a non-metal or metalloid to those atoms.", "The values leave out spin–orbit coupling.", "The remaining notes are on the crystal's structure and ground state.", "Nearly all the compounds of At from which the hull is built are copies of like elements' compounds, so a missing competing phase is likelier than usual.", "Spin–orbit coupling, left out unless a result names it, is strong in At. In our r²SCAN tests it raised four astatides' formation energies by 0.2 eV per At atom, lowered KAtF₄'s by as much, and narrowed the astatides' gaps by up to 0.9 eV.", "The ground state's two gaps alone don't show whether spin–orbit coupling has inverted the bands.", "With spin–orbit coupling a gap in r²SCAN+rVV10 is usually too narrow, unless the bands are inverted, so it needn't be nearer the real one than the gap without."], "caution": "The crystal's structure or ground state is in some doubt; see the notes after the results.", "values": {"mean_charges_e": {"Ir": -0.08, "At": 0.03}, "mean_basin_volumes_Å3": {"Ir": 20.0, "At": 40.6}}, "structure": {"cell": {"a": 7.024, "b": 12.168, "c": 6.975, "beta": 107.86}, "sites": [["Ir", "4g", 0, 0.1666, 0], ["At", "4i", 0.2198, 0, 0.2363], ["At", "8j", 0.2464, 0.3242, 0.2335]], "relaxed_in": "r²SCAN+rVV10", "starting_structure": "a guess, made by putting other elements into another crystal's structure, with its cell estimated from like compounds, by learned potentials and a fit to DFT's volumes"}, "ground_state": {"method": "r²SCAN+rVV10", "program": "our DFT code", "energy_above_hull_meV_per_atom": 0, "magnetic_order": "none"}, "notes_on_the_results": {"notes": ["The remaining notes are on the crystal's structure and ground state.", "At its size, the gap in r²SCAN+rVV10 is typically 20 to 40% too narrow, by our tests, and can be under half the real one."]}, "run_times": {"this_property": ["Our DFT code, r²SCAN+rVV10 single point with Bader charges (8 atoms, 135 k-points): 47 s on 4 vCPUs (Intel Xeon)."]}}